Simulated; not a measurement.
{"material": "amorphous Al₅₉Si₄₁ oxide", "family": "silicate, aluminate and oxynitride glasses", "design": {"Al": 59, "Mg": 0, "Sr": 0, "La": 0, "Y": 0, "Sc": 0, "Ta": 0, "Ti": 0, "nitrogen": 0}, "nominal_atomic_percent": {"Al": 21.81, "Si": 15.16, "O": 63.03}, "method": "One small cell of this glass, which a learned potential quenched from the melt. r²SCAN in the DFT code relaxed the atoms without spin, in a cell whose volume the potential had set, and HSE06 was run on the result. A gap lies between a cell's highest filled and lowest empty levels at Γ, so tail and defect states count. The formation energy is from the elements' crystals and O₂ and N₂ molecules, with no correction. The quench is many orders of magnitude faster than any real melt's, and the glass has no hydrogen or pores, so a deposited film may be denser or lighter. This composition may crystallise or unmix when it is really melted.", "check_against_measurements": "None of these values has been checked against measurements.", "atoms_in_the_cell": {"Al": 18, "O": 51, "Si": 12}, "shows_crystalline_order": false, "formation_energy_ev_per_atom": -3.015, "r2scan_gap_ev": 4.585, "hse06_gap_ev": 5.705, "relaxation": {"converged": true, "steps": 5, "energy_change_ev": -0.084, "largest_force_left_ev_per_angstrom": 0.057}, "structure_from_the_learned_potential": {"cubic_cell_side_angstrom": 10.167, "positions_angstrom": {"Al": [[8.555, 0.881, 9.949], [7.115, 9.322, 7.898], [5.155, 0.173, 6.184], [7.6, 8.618, 4.802], [6.483, 7.306, 2.643], [7.013, 2.357, 1.455], [9.745, 7.572, 8.371], [9.409, 0.107, 6.492], [0.837, 6.005, 5.952], [7.099, 7.92, 0.038], [0.641, 4.479, 8.411], [9.226, 6.609, 1.098], [6.098, 4.178, 6.331], [3.919, 5.912, 1.854], [5.937, 4.292, 3.353], [2.558, 0.261, 7.041], [4.07, 2.203, 4.713], [4.113, 8.834, 0.966]], "O": [[3.666, 1.394, 6.239], [8.999, 5.002, 1.634], [3.539, 6.799, 7.862], [2.54, 4.352, 8.594], [7.028, 0.967, 2.476], [2.867, 2.942, 0.82], [1.211, 7.606, 5.491], [2.804, 4.865, 2.649], [1.995, 0.615, 8.618], [10.123, 0.327, 0.205], [0.928, 8.439, 8.975], [7.591, 4.36, 3.821], [5.867, 0.678, 7.805], [6.947, 2.955, 7.488], [5.189, 0.783, 4.455], [2.291, 5.093, 6.184], [7.901, 7.564, 1.671], [8.735, 2.444, 0.988], [3.177, 7.56, 1.993], [4.152, 5.216, 0.256], [0.533, 7.343, 1.594], [1.063, 10.133, 6.022], [6.031, 7.933, 8.34], [4.772, 4.668, 7.228], [5.585, 7.761, 1.039], [1.405, 9.138, 3.401], [0.304, 6.086, 7.692], [8.725, 1.609, 5.823], [7.617, 6.956, 4.251], [5.764, 3.397, 1.917], [2.92, 2.391, 3.494], [8.834, 8.784, 7.385], [0.36, 4.073, 10.017], [9.723, 3.532, 7.448], [6.699, 9.368, 6.099], [7.394, 5.27, 6.199], [7.548, 9.544, 9.658], [0.731, 3.195, 2.307], [8.789, 1.143, 8.152], [5.262, 3.532, 4.865], [5.366, 5.943, 2.945], [2.144, 9.46, 0.919], [6.861, 1.824, 9.913], [8.605, 6.971, 9.579], [4.58, 10.142, 1.994], [3.919, 8.916, 9.435], [9.755, 5.463, 4.932], [9.266, 9.253, 4.847], [3.952, 9.156, 6.879], [4.638, 2.835, 9.048], [6.344, 8.872, 3.534]], "Si": [[3.602, 3.822, 9.868], [3.33, 5.278, 7.376], [5.969, 2.077, 8.62], [9.804, 3.684, 1.219], [8.597, 2.468, 7.163], [1.693, 8.321, 2.021], [2.346, 3.353, 2.347], [0.741, 8.952, 4.84], [4.383, 8.122, 8.156], [1.248, 9.839, 9.708], [5.77, 0.17, 3.021], [8.176, 5.48, 4.796]]}}, "structure_relaxed_by_dft": {"cubic_cell_side_angstrom": 10.167, "positions_angstrom": {"Al": [[8.567, 0.879, 9.95], [7.112, 9.302, 7.897], [5.155, 0.177, 6.175], [7.599, 8.608, 4.802], [6.485, 7.298, 2.651], [7.019, 2.362, 1.481], [9.758, 7.57, 8.36], [9.397, 0.119, 6.494], [0.848, 5.999, 5.935], [7.123, 7.933, 0.07], [0.62, 4.47, 8.405], [9.235, 6.608, 1.112], [6.1, 4.197, 6.35], [3.914, 5.905, 1.856], [5.93, 4.291, 3.355], [2.559, 0.276, 7.05], [4.071, 2.219, 4.703], [4.117, 8.84, 0.969]], "O": [[3.676, 1.402, 6.238], [8.988, 4.998, 1.626], [3.492, 6.817, 7.862], [2.54, 4.353, 8.575], [7.044, 0.94, 2.459], [2.847, 2.95, 0.814], [1.198, 7.624, 5.523], [2.825, 4.846, 2.66], [1.98, 0.644, 8.62], [10.12, 0.303, 0.207], [0.938, 8.461, 8.929], [7.584, 4.358, 3.811], [5.855, 0.671, 7.811], [6.934, 2.949, 7.495], [5.214, 0.806, 4.451], [2.311, 5.089, 6.152], [7.91, 7.566, 1.689], [8.739, 2.445, 1.0], [3.184, 7.567, 1.984], [4.152, 5.217, 0.254], [0.562, 7.323, 1.575], [1.054, 10.136, 6.027], [6.014, 7.932, 8.321], [4.779, 4.71, 7.251], [5.601, 7.779, 1.043], [1.404, 9.119, 3.398], [0.312, 6.078, 7.677], [8.687, 1.605, 5.809], [7.615, 6.944, 4.265], [5.743, 3.358, 1.952], [2.925, 2.36, 3.477], [8.824, 8.78, 7.372], [0.355, 4.064, 10.01], [9.708, 3.534, 7.415], [6.69, 9.36, 6.101], [7.428, 5.254, 6.213], [7.552, 9.543, 9.646], [0.728, 3.212, 2.318], [8.814, 1.149, 8.154], [5.257, 3.552, 4.883], [5.371, 5.938, 2.928], [2.144, 9.462, 0.915], [6.857, 1.809, 9.93], [8.626, 6.994, 9.594], [4.583, 10.15, 1.998], [3.917, 8.919, 9.436], [9.766, 5.469, 4.907], [9.264, 9.258, 4.854], [3.941, 9.17, 6.881], [4.633, 2.828, 9.063], [6.342, 8.872, 3.541]], "Si": [[3.589, 3.825, 9.866], [3.323, 5.289, 7.37], [5.962, 2.068, 8.637], [9.807, 3.684, 1.223], [8.592, 2.457, 7.164], [1.697, 8.315, 2.008], [2.341, 3.345, 2.348], [0.733, 8.954, 4.842], [4.374, 8.126, 8.159], [1.25, 9.839, 9.703], [5.775, 0.166, 3.016], [8.188, 5.46, 4.795]]}}, "run_times": ["a learned potential's quench at 7 K/ps in LAMMPS, 4 melts to a run, 4 runs (403 atoms): 2,763 to 4,296 s each on 4 vCPUs (AMD EPYC, Intel Xeon).", "a learned potential's quench of 6 small cells in LAMMPS (81 atoms): 242 s on 4 vCPUs (AMD EPYC).", "r²SCAN relaxation, 6 runs (81 to 84 atoms): 15 to 86 s each on 16 vCPUs (AMD EPYC, Intel Xeon).", "r²SCAN single point, 6 runs (81 to 84 atoms): 5 to 9 s each on 16 vCPUs (AMD EPYC, Intel Xeon).", "HSE06 single point, 6 runs (81 to 84 atoms): 14 to 52 s each on 16 vCPUs (AMD EPYC, Intel Xeon)."]}